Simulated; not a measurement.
{"series": "Single impacts of an atom at 5 eV on amorphous SiO₂ with 1.4 free OH per nm², along the normal, aimed at point 1 of an evenly scattered sequence", "what_changes": "the projectile", "about": "These values are gathered from the members' own records, and the series may have further members that aren't given here. A pair of members is compared in the methods that have both. The methods disagree on it if two put it in opposite orders, each by more than any stated margin, and it's otherwise too close to tell if one is within that margin. Signs are counted likewise. A percentage is null where the mean size is within the margin. Agreement between methods doesn't show that they're right.", "quantities": [{"quantity": "the share of its energy that the projectile takes away, in %", "methods_and_checks": ["Each value is from one trajectory of a neutral atom into a slab at rest, by Born–Oppenheimer dynamics in VASP in the functional that is named. It hasn't been checked against measurements. The periodic cells are small, which can change what leaves and the damage. Such cells were tested against much larger ones with Ar, on a learned potential. Where either cell lost an atom off its top, both lost as many in about 70%. The counts of broken bonds differed by 28% of their mean. Bonds are judged by distance."], "members": [{"member": "H", "note": "In r²SCAN: The H is reflected, and keeps 4.00 eV (80.0% of its energy). Nothing else leaves within 80 fs. No bond is left broken or new. Its own record lists a doubt.", "r²SCAN": 80.0}, {"member": "O", "note": "In r²SCAN: The O stays, and once relaxed lies 0.2 Å beneath the host's top, bonded to 1 Si and 1 O (1.49 to 1.67 Å). Nothing leaves within 238 fs. Once relaxed, atoms of the slab that have moved by over 1 Å: 1 H (it began 0.5 Å beneath the host's top). The furthest move is 1.51 Å. Bonds between its remaining atoms that are broken: 1 Si–O. New ones: none. Its own record lists a doubt.", "r²SCAN": 0.0}, {"member": "F", "note": "In r²SCAN: The F stays, and once relaxed lies 0.3 Å above the host's top, bonded to 1 Si (1.59 Å). Nothing leaves within 236 fs. Once relaxed, atoms of the slab that have moved by over 1 Å: 1 H (it began 0.5 Å beneath the host's top). The furthest move is 2.05 Å. Bonds between its remaining atoms that are broken: none. New ones: none. Its own record lists a doubt.", "r²SCAN": 0.0}, {"member": "Cl", "note": "In r²SCAN: The Cl stays, and once relaxed lies 0.4 Å above the host's top, bonded to 1 Si (2.03 Å). Nothing leaves within 247 fs. Once relaxed, atoms of the slab that have moved by over 1 Å: 1 O and 1 H (the deepest began 0.6 Å beneath the host's top). The furthest move is 1.17 Å. Bonds between its remaining atoms that are broken: 1 Si–O. New ones: none. Its own record lists a doubt.", "r²SCAN": 0.0}]}, {"quantity": "the projectile's greatest depth beneath the host's highest atom, in Å", "methods_and_checks": ["Each value is from one trajectory of a neutral atom into a slab at rest, by Born–Oppenheimer dynamics in VASP in the functional that is named. It hasn't been checked against measurements."], "members": [{"member": "H", "note": "Its own record lists a doubt.", "r²SCAN": 0.05}, {"member": "O", "note": "Its own record lists a doubt.", "r²SCAN": 1.15}, {"member": "F", "note": "Its own record lists a doubt.", "r²SCAN": 0.15}, {"member": "Cl", "note": "Its own record lists a doubt.", "r²SCAN": 0.01}]}, {"quantity": "the greatest kinetic energy of any of the slab's atoms, in eV", "methods_and_checks": ["Each value is from one trajectory of a neutral atom into a slab at rest, by Born–Oppenheimer dynamics in VASP in the functional that is named. It hasn't been checked against measurements."], "members": [{"member": "H", "note": "Its own record lists a doubt.", "r²SCAN": 0.55}, {"member": "O", "note": "Its own record lists a doubt.", "r²SCAN": 3.27}, {"member": "F", "note": "Its own record lists a doubt.", "r²SCAN": 3.84}, {"member": "Cl", "note": "Its own record lists a doubt.", "r²SCAN": 2.31}]}, {"quantity": "the potential energy at the step with the greatest force on the projectile, in eV", "methods_and_checks": ["Single points in VASP on structures from one r²SCAN trajectory for each member, counted from the slab at rest and the projectile far away. All the methods share those structures, and what an impact leaves is partly chance, so their agreement doesn't make a jump between members a trend. No such energy has been checked against a measurement."], "members": [{"member": "H", "note": "Its own record lists a doubt.", "r²SCAN": 3.77, "r²SCAN+rVV10": 3.73, "PBEsol": 3.53, "RPBE": 3.88}, {"member": "O", "note": "Its own record lists a doubt.", "r²SCAN": 1.83, "r²SCAN+rVV10": 1.77, "PBEsol": 1.0, "RPBE": 2.01}, {"member": "F", "note": "Its own record lists a doubt.", "r²SCAN": 2.11, "r²SCAN+rVV10": 2.06, "PBEsol": 1.6, "RPBE": 2.33}, {"member": "Cl", "note": "Its own record lists a doubt.", "r²SCAN": 1.66, "r²SCAN+rVV10": 1.56, "PBEsol": 1.31, "RPBE": 2.04}], "agreement": {"margin": 0.2, "all methods": {"on_each_member's_sign": {"agree": 4, "disagree": 0}, "on_each_pair's_order": {"agree": 5, "disagree": 1}}, "r²SCAN+rVV10 against r²SCAN": {"on_each_member's_sign": {"agree": 4, "disagree": 0}, "on_each_pair's_order": {"agree": 5, "disagree": 0, "too_close_to_tell": 1}, "mean_difference": -0.0625, "mean_absolute_difference_as_percent_of_the_mean_size": 2.7, "mean_absolute_difference_in_changes_between_members_as_percent_of_their_mean_size": 2.9}, "PBEsol against r²SCAN": {"on_each_member's_sign": {"agree": 4, "disagree": 0}, "on_each_pair's_order": {"agree": 5, "disagree": 0, "too_close_to_tell": 1}, "mean_difference": -0.482, "mean_absolute_difference_as_percent_of_the_mean_size": 20.6, "mean_absolute_difference_in_changes_between_members_as_percent_of_their_mean_size": 29.2}, "RPBE against r²SCAN": {"on_each_member's_sign": {"agree": 4, "disagree": 0}, "on_each_pair's_order": {"agree": 5, "disagree": 0, "too_close_to_tell": 1}, "mean_difference": 0.222, "mean_absolute_difference_as_percent_of_the_mean_size": 9.5, "mean_absolute_difference_in_changes_between_members_as_percent_of_their_mean_size": 12.9}}}, {"quantity": "the lasting energy of the relaxed slab and of all that left it, in eV", "methods_and_checks": ["Single points in VASP on structures from one r²SCAN trajectory for each member, counted from the slab at rest and the projectile far away. All the methods share those structures, and what an impact leaves is partly chance, so their agreement doesn't make a jump between members a trend. No such energy has been checked against a measurement. The periodic cells are small, which can change what leaves and the damage. Such cells were tested against much larger ones with Ar, on a learned potential. Where either cell lost an atom off its top, both lost as many in about 70%. The counts of broken bonds differed by 28% of their mean. Bonds are judged by distance."], "members": [{"member": "H", "note": "No bond is left broken or new. Its own record lists a doubt."}, {"member": "O", "note": "Its own record lists a doubt.", "r²SCAN": -2.33, "r²SCAN+rVV10": -2.4, "PBEsol": -2.89, "RPBE": -2.11}, {"member": "F", "note": "Its own record lists a doubt.", "r²SCAN": -2.44, "r²SCAN+rVV10": -2.53, "PBEsol": -2.75, "RPBE": -2.18}, {"member": "Cl", "note": "Its own record lists a doubt.", "r²SCAN": -0.65, "r²SCAN+rVV10": -0.77, "PBEsol": -0.61, "RPBE": -0.21}], "agreement": {"margin": 0.3, "all methods": {"on_each_member's_sign": {"agree": 2, "disagree": 0, "too_close_to_tell": 1}, "on_each_pair's_order": {"agree": 2, "disagree": 0, "too_close_to_tell": 1}}, "r²SCAN+rVV10 against r²SCAN": {"on_each_member's_sign": {"agree": 3, "disagree": 0}, "on_each_pair's_order": {"agree": 2, "disagree": 0, "too_close_to_tell": 1}, "mean_difference": -0.0933, "mean_absolute_difference_as_percent_of_the_mean_size": 5.2, "mean_absolute_difference_in_changes_between_members_as_percent_of_their_mean_size": 2.8}, "PBEsol against r²SCAN": {"on_each_member's_sign": {"agree": 3, "disagree": 0}, "on_each_pair's_order": {"agree": 2, "disagree": 0, "too_close_to_tell": 1}, "mean_difference": -0.277, "mean_absolute_difference_as_percent_of_the_mean_size": 16.8, "mean_absolute_difference_in_changes_between_members_as_percent_of_their_mean_size": 33.5}, "RPBE against r²SCAN": {"on_each_member's_sign": {"agree": 2, "disagree": 0, "too_close_to_tell": 1}, "on_each_pair's_order": {"agree": 2, "disagree": 0, "too_close_to_tell": 1}, "mean_difference": 0.307, "mean_absolute_difference_as_percent_of_the_mean_size": 17.0, "mean_absolute_difference_in_changes_between_members_as_percent_of_their_mean_size": 12.3}}}]}